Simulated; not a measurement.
{"property": "local vibrational modes of a defect", "host": "hexagonal La₂O₃", "formula": "La2O3", "defect": "Sr on a site of La paired with an interstitial H", "symbol": "Sr_La–H_i", "charge": "0", "space_group_of_the_host": "P-3m1", "series": ["Local modes of an interstitial H paired with another defect, in hexagonal La₂O₃", "Local modes of Sr_La–H_i in hexagonal La₂O₃, by charge", "Local modes of Sr_La–H_i(0) across hosts"], "method": "Every value is calculated by DFT, and not measured, in the plane-wave PAW program VASP 6.6.1, and is in the meta-GGA r²SCAN unless it's under another method's name. The cell has 70 sites, on the lattice of r²SCAN in our DFT code, with one mean-value k-point, a cutoff of 500 eV and the PAW files H_GW, La_GW, O_GW_new and Sr_sv_GW. Each run began with a rough one in PBEsol. The form and spin that it starts from were the lowest at this charge in HSE06, in a search of many sites, shapes and spins in our DFT code, on an earlier build, in which this charge is stable for some Fermi levels. That leaves out states whose carrier spreads into the host's bands. Such a search misses a lower form in about 4% of cases. r²SCAN relaxed that start, and moved the light atom (H#1) by ±0.02 Å along three axes. The other force constants began as the perfect supercell's in r²SCAN, with guessed springs for new bonds. Those that a local mode needs were then calculated, by further moves along it, until at least 95% of it lay along calculated moves. That analysis is by our own code. To compare methods, the screened hybrid HSE06 and the GGAs PBEsol and RPBE were each set to relax the defect in that cell, and to move it there along the highest of those modes, up to three (only the highest of a degenerate set), allowing for a small change in their shape. All keep that one lattice. Each method's own would change its values. A stretch's anharmonic levels solve Schrödinger's equation on r²SCAN's curve along that mode alone. That leaves out its coupling to bends, rotation and the neighbours' own motion, which matters most for H between two atoms or in a strong hydrogen bond. There is no dispersion term, spin–orbit coupling, temperature or zero-point expansion of the lattice.", "lab_check": "For modes of H, r²SCAN passed a check against 43 measured lines, mostly stretches, in Si, Ge, III–V and II–VI compounds and oxides. Taking the anharmonic fundamental where one is given, it was 3.3% off on average and 12% at worst, and its changes between defects in one host were 15% off, with the right sign in all 61 that were over 3%. Ten of those stretches have only a harmonic value, which was 5% too high on average. With the same anharmonic shifts, HSE06 was about 4% off (mostly too high), PBEsol 6% (mostly too low) and RPBE 3%. Over both H and heavier atoms, 45 isotope shifts were 4.6% off. Most of the measured lines were read in abstracts, reviews and tables, and no mode in a gap of the host's bands was among them.", "known_error": "In 95 defects in oxides, nitrides and other crystals with wide gaps, a cell of about twice this size changed local modes by 0.5% on average and 2.6% at most, but for one that relaxed otherwise. A 2×2×2 k-mesh changed those of about 120 defects by 0.2% on average and 3% at most. Harder PAW files at 950 eV changed 115 defects' modes by 0.5% on average and 7% at most. Moving every atom changed three defects' by at most 0.2%. A mode near a band's edge can count as local in one cell and not in another, and one can be missed if it's weakly localised, above all in a gap, or if it lies mostly on a displaced neighbour. Under 1,000 cm⁻¹ HSE06's values, which come from its forces, are now and then rough. ", "definitions": "A local mode here lies outside the perfect crystal's phonon bands (over 1% above their top, or in a gap and 2.5% clear of them), and has at least 30% of its kinetic energy on the light atoms and their neighbours. The defect's other atoms may have modes of their own, which are given apart, and only where they were calculated and lie over 2% above the bands. The point group is that of the atoms within about 3 Å of the defect, to 0.05 Å. Modes that it makes degenerate are given as one, at their mean, since the cell's shape and its k-points can split them, and can lower the point group too. Wavenumbers are harmonic unless they're called anharmonic, and are for each element's commonest isotope. Whether a mode shows in infrared absorption or Raman scattering isn't calculated. A light atom's force constants and own wavenumbers are with every other atom held, along its three principal axes, and aren't lines of a spectrum. Its quartiles are those of the wavenumbers among which its kinetic energy along that axis is shared once all atoms move. Inside the host's bands these are rough, since they rest mostly on the perfect crystal's force constants, and are no sharp lines. A small v is a vacancy.", "structure_in_r²SCAN": {"shape": "One H lies between the sites, with 1 O at 0.97 Å. One Sr lies on a 7-fold site of La, with 7 O at 2.34 to 2.95 Å and 1 H at 2.35 Å. Those two atoms are 2.35 Å apart.", "point_group": "C1", "atoms_Å": {"H#1": "0.000 0.000 0.000", "O#2": "0.518 -0.228 -0.790", "Sr#3": "-1.614 -1.502 0.812", "La#4": "0.542 2.245 0.799", "La#5": "-1.541 0.934 -2.274", "O#6": "-1.325 0.887 1.264"}, "largest_force_left_eV/Å": 0.009}, "electrons_in_r²SCAN": {"net_spin_μB": 0, "least_gap_within_one_spin_at_the_k_point_eV": 4.4, "energies_of_other_net_spins_above_it_unrelaxed_eV": {"2 μB": 4.4}}, "top_of_the_host's_phonon_bands_in_r²SCAN": "552 cm⁻¹, from the force constants of a perfect cell of 120 sites. Those lack the long-range field of the longest longitudinal optical waves, which may lie higher, or in a gap. Without that field a gap among the optical bands can also close, and a mode in it then isn't listed.", "local_modes": [{"r²SCAN_wavenumber_cm⁻¹": 3517, "degeneracy": 1, "lies": "537% above the host's phonon bands", "motion": "It mainly stretches O#2–H#1.", "shares_of_its_kinetic_energy": {"H#1": 0.94, "O#2": 0.06}, "moves_for_a_longest_of_1": {"H#1": "-0.53 0.21 0.82", "O#2": "0.03 -0.01 -0.05"}, "changes_of_bonds_with_those_moves": {"H#1–O#2": 1.06, "H#1–Sr#3": -0.51, "H#1–La#4": -0.35, "H#1–La#5": 0.3}, "direction_of_H#1's_move": "35° from the c axis", "isotopes_in_r²SCAN": [{"change": "D in place of H at H#1", "wavenumber_cm⁻¹": 2564, "shift_cm⁻¹": -953.4, "ratio_of_H's_to_D's": 1.372}, {"change": "¹⁸O in place of ¹⁶O at O#2", "wavenumber_cm⁻¹": 3505, "shift_cm⁻¹": -12.1}], "anharmonic_in_r²SCAN": {"fundamental_cm⁻¹": "not given, as the stretch pulls on the neighbours too hard for one coordinate to describe it, which makes its harmonic value rough too", "change_in_O#2–H#1_in_Å_and_energy_in_eV": ["-0.256 2.969", "-0.128 0.498", "0.000 0.000", "0.128 0.257", "0.256 0.749", "0.384 1.233", "0.512 1.603"]}, "by_method_cm⁻¹": {"r²SCAN": 3517, "HSE06": 3608, "PBEsol": 3260, "RPBE": 3403}, "methods'_range_as_%_of_their_mean": 10.1}, {"r²SCAN_wavenumber_cm⁻¹": 1128, "degeneracy": 1, "lies": "104% above the host's phonon bands", "motion": "H#1 moves across its bond to O#2: a bend, or wag.", "shares_of_its_kinetic_energy": {"H#1": 0.99}, "moves_for_a_longest_of_1": {"H#1": "-0.48 -0.87 -0.08"}, "changes_of_bonds_with_those_moves": {"H#1–Sr#3": -0.87, "H#1–La#4": 0.94}, "direction_of_H#1's_move": "86° from the c axis", "isotopes_in_r²SCAN": [{"change": "D in place of H at H#1", "wavenumber_cm⁻¹": 803, "shift_cm⁻¹": -325.0, "ratio_of_H's_to_D's": 1.404}], "by_method_cm⁻¹": {"r²SCAN": 1128, "HSE06": 1116, "PBEsol": 1150, "RPBE": 1121}, "methods'_range_as_%_of_their_mean": 3.0}, {"r²SCAN_wavenumber_cm⁻¹": 578, "degeneracy": 1, "lies": "5% above the host's phonon bands, but so near them that the longest longitudinal optical waves, which the cell lacks, may reach it", "motion": "H#1 moves across its bond to O#2: a bend, or wag.", "shares_of_its_kinetic_energy": {"H#1": 0.65, "O#2": 0.06, "O#6": 0.04}, "moves_for_a_longest_of_1": {"H#1": "0.69 -0.43 0.58", "O#2": "-0.06 0.04 -0.02", "O#6": "-0.01 0.00 -0.06"}, "changes_of_bonds_with_those_moves": {"H#1–La#5": 0.97}, "direction_of_H#1's_move": "54° from the c axis", "isotopes_in_r²SCAN": [{"change": "D in place of H at H#1", "no_value": "It then mixes with other modes, or no longer counts as local."}], "by_method_cm⁻¹": {"r²SCAN": 578, "HSE06": 595, "PBEsol": 641, "RPBE": 583}, "methods'_range_as_%_of_their_mean": 10.6}], "light_atoms_in_r²SCAN": [{"atom": "H#1", "neighbours_Å": {"O#2": 0.972, "Sr#3": 2.349, "La#4": 2.444, "La#5": 2.901}, "nearest_N_O_or_F_that_it_faces": "O#6, at 2.03 Å from it and 2.98 Å from O#2, with an angle of 163° at the H", "principal_axes": [{"axis": "-0.53 0.21 0.82", "force_constant_eV/Å²": 43.0, "own_wavenumber_cm⁻¹": 3408, "quartiles_cm⁻¹": [3520, 3520, 3520]}, {"axis": "-0.48 -0.87 -0.08", "force_constant_eV/Å²": 4.67, "own_wavenumber_cm⁻¹": 1122, "quartiles_cm⁻¹": [1130, 1130, 1130]}, {"axis": "0.70 -0.44 0.56", "force_constant_eV/Å²": 1.05, "own_wavenumber_cm⁻¹": 532, "quartiles_cm⁻¹": [510, 580, 580]}], "harmonic_zero_point_energy_saved_by_D_meV": 89}], "bonds_by_method_Å": {"H#1–O#2": {"r²SCAN": 0.972, "HSE06": 0.968, "PBEsol": 0.993, "RPBE": 0.981}, "H#1···O#6": {"r²SCAN": 2.035, "HSE06": 2.043, "PBEsol": 1.961, "RPBE": 2.012}}, "host_crystal": {"primitive_cell_Å": ["3.9352 0.0000 0.0000", "-1.9676 3.4080 0.0000", "0.0000 0.0000 6.1270"], "supercell_matrices": {"70 sites": [[2, -1, 0], [-1, -3, -1], [1, 3, -1]]}}, "run_times": ["r²SCAN relaxation, force constants and local modes, in VASP, in the small cell (71 atoms): 3,757 s on 16 vCPUs (Intel Xeon).", "HSE06 relaxation and displacements, in VASP, in the small cell (71 atoms): 4,174 s on 32 vCPUs (Intel Xeon).", "PBEsol relaxation and displacements, in VASP, in the small cell (71 atoms): 880 s on 16 vCPUs (Intel Xeon).", "RPBE relaxation and displacements, in VASP, in the small cell (71 atoms): 847 s on 16 vCPUs (Intel Xeon).", "r²SCAN single point at another spin, in VASP, in the small cell (71 atoms): 475 s on 16 vCPUs (AMD EPYC)."]}